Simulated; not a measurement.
{"material": "amorphous Si₆₄Al₃₆ oxynitride with 27% N", "family": "silicate, aluminate and oxynitride glasses", "design": {"Al": 36, "Mg": 0, "Sr": 0, "La": 0, "Y": 0, "Sc": 0, "Ta": 0, "Ti": 0, "nitrogen": 27}, "nominal_atomic_percent": {"Si": 24.58, "Al": 13.83, "O": 44.96, "N": 16.63}, "method": "One small cell of this glass, which a learned potential quenched from the melt. r²SCAN in the DFT code relaxed the atoms without spin, in a cell whose volume the potential had set, and HSE06 was run on the result. A gap lies between a cell's highest filled and lowest empty levels at Γ, so tail and defect states count. The formation energy is from the elements' crystals and O₂ and N₂ molecules, with no correction. The quench is many orders of magnitude faster than any real melt's, and the glass has no hydrogen or pores, so a deposited film may be denser or lighter. This composition may crystallise, unmix or lose nitrogen when it is really melted.", "check_against_measurements": "None of these values has been checked against measurements.", "atoms_in_the_cell": {"Al": 11, "N": 13, "O": 35, "Si": 19}, "shows_crystalline_order": false, "formation_energy_ev_per_atom": -2.394, "r2scan_gap_ev": 3.805, "hse06_gap_ev": 4.716, "relaxation": {"converged": true, "steps": 5, "energy_change_ev": -0.066, "largest_force_left_ev_per_angstrom": 0.045}, "structure_from_the_learned_potential": {"cubic_cell_side_angstrom": 9.915, "positions_angstrom": {"Al": [[3.49, 0.297, 2.382], [1.673, 0.519, 7.27], [2.497, 7.935, 0.79], [6.977, 9.249, 6.805], [4.871, 2.928, 0.815], [1.323, 2.999, 0.827], [7.348, 6.293, 7.583], [8.071, 4.522, 4.967], [4.526, 0.009, 9.091], [6.909, 4.587, 0.316], [4.596, 0.282, 6.423]], "N": [[4.095, 4.466, 1.836], [4.985, 8.078, 8.849], [0.286, 1.76, 4.718], [6.775, 3.222, 4.452], [5.204, 8.401, 5.914], [1.64, 3.433, 2.621], [3.121, 4.714, 7.994], [1.771, 2.41, 7.019], [6.366, 6.259, 1.35], [6.662, 3.198, 1.424], [7.251, 0.891, 2.658], [5.577, 5.948, 7.35], [9.527, 9.193, 3.544]], "O": [[4.508, 9.153, 3.312], [8.137, 5.14, 8.984], [0.049, 4.087, 4.98], [1.429, 9.576, 5.769], [5.178, 3.371, 6.716], [7.624, 0.019, 5.343], [9.201, 3.133, 7.234], [4.125, 7.168, 1.266], [6.908, 8.152, 3.555], [7.773, 5.738, 3.793], [0.753, 3.913, 9.19], [0.284, 1.673, 0.799], [1.595, 7.611, 2.254], [4.886, 6.549, 3.703], [6.333, 8.907, 1.07], [3.325, 9.541, 0.688], [5.458, 4.034, 9.262], [3.92, 3.642, 4.411], [5.861, 0.392, 7.654], [5.424, 1.195, 0.254], [0.669, 5.691, 7.503], [4.774, 1.355, 5.127], [2.841, 2.675, 9.748], [2.012, 6.951, 9.39], [8.832, 7.209, 1.896], [0.392, 0.294, 8.39], [2.004, 0.359, 3.224], [3.362, 0.244, 7.719], [7.734, 7.938, 7.572], [8.869, 3.251, 2.82], [8.037, 0.568, 9.838], [3.961, 2.012, 2.243], [0.223, 9.023, 0.736], [3.072, 7.127, 7.02], [8.301, 5.256, 6.567]], "Si": [[9.388, 4.633, 7.929], [0.334, 3.078, 3.616], [0.896, 0.186, 4.354], [0.137, 8.265, 2.181], [5.223, 2.907, 5.147], [7.886, 9.657, 3.795], [6.814, 0.585, 0.981], [4.82, 4.514, 7.799], [5.237, 8.085, 4.207], [4.674, 7.377, 7.291], [2.184, 3.354, 8.372], [2.167, 6.175, 8.009], [0.403, 2.762, 6.098], [3.331, 3.422, 2.915], [9.676, 0.449, 9.843], [7.513, 6.774, 2.655], [7.309, 2.659, 2.87], [4.749, 5.913, 2.186], [5.534, 7.67, 0.451]]}}, "structure_relaxed_by_dft": {"cubic_cell_side_angstrom": 9.915, "positions_angstrom": {"Al": [[3.48, 0.298, 2.381], [1.677, 0.518, 7.279], [2.485, 7.925, 0.786], [6.996, 9.26, 6.816], [4.863, 2.927, 0.819], [1.321, 2.998, 0.817], [7.349, 6.311, 7.562], [8.068, 4.509, 4.966], [4.523, 0.004, 9.095], [6.917, 4.577, 0.306], [4.599, 0.286, 6.421]], "N": [[4.092, 4.472, 1.849], [4.967, 8.07, 8.838], [0.297, 1.755, 4.713], [6.766, 3.214, 4.457], [5.206, 8.414, 5.92], [1.634, 3.429, 2.612], [3.123, 4.723, 8.016], [1.788, 2.414, 7.014], [6.366, 6.246, 1.345], [6.657, 3.204, 1.43], [7.259, 0.896, 2.663], [5.581, 5.948, 7.339], [9.528, 9.186, 3.549]], "O": [[4.507, 9.154, 3.312], [8.143, 5.151, 8.977], [0.054, 4.086, 4.966], [1.446, 9.573, 5.781], [5.169, 3.356, 6.726], [7.622, 0.038, 5.345], [9.204, 3.139, 7.221], [4.134, 7.165, 1.262], [6.915, 8.155, 3.571], [7.764, 5.731, 3.788], [0.758, 3.908, 9.181], [0.273, 1.681, 0.825], [1.587, 7.584, 2.255], [4.91, 6.552, 3.704], [6.356, 8.887, 1.052], [3.305, 9.54, 0.689], [5.456, 4.044, 9.26], [3.899, 3.628, 4.428], [5.865, 0.401, 7.652], [5.43, 1.18, 0.276], [0.672, 5.694, 7.485], [4.768, 1.352, 5.122], [2.843, 2.671, 9.734], [2.0, 6.965, 9.372], [8.827, 7.218, 1.898], [0.393, 0.317, 8.402], [1.996, 0.351, 3.218], [3.368, 0.226, 7.722], [7.749, 7.947, 7.574], [8.853, 3.252, 2.821], [8.048, 0.57, 9.848], [3.963, 2.023, 2.252], [0.243, 9.031, 0.749], [3.066, 7.122, 7.0], [8.295, 5.261, 6.563]], "Si": [[9.385, 4.642, 7.908], [0.326, 3.075, 3.606], [0.902, 0.176, 4.362], [0.14, 8.268, 2.182], [5.21, 2.899, 5.155], [7.889, 9.654, 3.806], [6.826, 0.57, 0.991], [4.815, 4.52, 7.788], [5.23, 8.092, 4.211], [4.664, 7.373, 7.274], [2.178, 3.362, 8.372], [2.171, 6.177, 7.999], [0.417, 2.768, 6.092], [3.321, 3.429, 2.93], [9.683, 0.453, 9.861], [7.508, 6.778, 2.657], [7.297, 2.662, 2.882], [4.753, 5.919, 2.191], [5.535, 7.656, 0.435]]}}, "run_times": ["a learned potential's quench at 7 K/ps in LAMMPS, 4 melts to a run, 4 runs (401 atoms): 4,403 to 4,425 s each on 4 vCPUs (AMD EPYC).", "a learned potential's quench of 6 small cells in LAMMPS (78 atoms): 207 s on 4 vCPUs (AMD EPYC).", "r²SCAN relaxation, 6 runs (78 to 81 atoms): 16 to 38 s each on 16 vCPUs (AMD EPYC).", "r²SCAN single point, 6 runs (78 to 81 atoms): 5 to 12 s each on 16 vCPUs (AMD EPYC, Intel Xeon).", "HSE06 single point, 6 runs (78 to 81 atoms): 13 to 24 s each on 16 vCPUs (AMD EPYC, Intel Xeon)."]}